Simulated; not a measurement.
{"formula": "RuMo2S4", "space_group": "P-1", "property": "elastic stiffness", "method": {"name": "r²SCAN, from the stresses under strains of about 1% with the atoms relaxed, at 0 K", "program": "dft", "known_error": "In our tests of r²SCAN on semiconductors and insulators without moments, the bulk modulus was typically 6% from the measured one (167 crystals), and the shear modulus 4%, mostly too high (57)."}, "notes": ["The constants are the independent ones, in Voigt's notation, with x along a and y in the plane of a and b.", "The first three moduli are a polycrystal's, as Hill's means of Reuss's and Voigt's bounds, and they give the sound speeds and the Debye temperature. The hydrostatic bulk modulus is a single crystal's, in the limit of zero pressure. The minimum conductivity is Cahill's estimate of what vibrations alone would carry in the same solid fully disordered, at high temperature, and isn't the crystal's.", "An elastically stable crystal can still have unstable vibrations."], "caution": "Some of these results are doubtful; see the notes after them.", "structure": {"cell": {"a": 6.477, "b": 6.471, "c": 6.571, "alpha": 94.48, "beta": 91.82, "gamma": 93.96}, "sites": [["Ru", "2i", 0.0918, 0.4474, 0.2662], ["Mo", "2i", 0.0442, 0.2298, 0.9043], ["Mo", "2i", 0.2697, 0.5887, 0.9448], ["S", "2i", 0.1222, 0.8674, 0.7773], ["S", "2i", 0.2101, 0.3819, 0.6205], ["S", "2i", 0.2814, 0.7726, 0.279], ["S", "2i", 0.3661, 0.276, 0.1142]], "relaxed_in": "r²SCAN", "starting_structure": "a guess, made by putting other elements into another crystal's structure, and relaxing or resizing it with learned potentials"}, "values": {"bulk_modulus_GPa": 53.5, "shear_modulus_GPa": 35.9, "young_modulus_GPa": 88.1, "poisson_ratio": 0.23, "elastically_stable": true, "elastic_constants_GPa": {"C11": 155, "C12": 11.0, "C13": 3.4, "C22": 151, "C23": 7.1, "C33": 137, "C44": 23.7, "C55": 20.1, "C66": 25.6, "C14": 2.1, "C15": -4.1, "C16": 3.0, "C24": 3.3, "C25": 2.4, "C26": -10.2, "C34": -14.9, "C35": 6.4, "C36": 1.4, "C45": 0.1, "C46": -1.2, "C56": -1.4}, "density_g_per_cm3": 5.11, "hydrostatic_bulk_modulus_GPa": 52.9, "bulk_modulus_bounds_GPa": [52.9, 54.1], "shear_modulus_bounds_GPa": [29.8, 42.0], "universal_anisotropy_index": 2.1, "bulk_over_shear_modulus": 1.49, "young_moduli_along_x_y_z_GPa": [153, 145, 125], "linear_compressibilities_along_x_y_z_per_TPa": [5.75, 5.9, 7.26], "longitudinal_sound_speed_km_per_s": 4.45, "transverse_sound_speed_km_per_s": 2.65, "mean_sound_speed_km_per_s": 2.94, "debye_temperature_K": 324, "minimum_lattice_thermal_conductivity_W_per_m_K": 0.75}, "ground_state": {"method": "r²SCAN", "program": "dft", "energy_above_hull_meV_per_atom": 5, "magnetic_order": "none"}, "notes_on_the_results": {"notes": ["The crystal is so anisotropic that its polycrystal's shear modulus, and what follows from that, is only a rough guide.", "The remaining notes are on the crystal's structure and ground state.", "At its size, the gap in r²SCAN is typically 20 to 40% too narrow, by our tests, and can be under half the real one."]}, "run_times": {"this_property": ["r²SCAN relaxation in a fixed cell for the elastic constants, 13 runs (14 atoms, 200 k-points): from 26 s (3 steps) to 47 s (6 steps) on 16 vCPUs (AMD EPYC), summing to 8.2 min."]}}